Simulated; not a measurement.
{"formula": "CsAlCr2O8", "space_group": "C2/m", "property": "effective masses", "method": {"name": "r²SCAN without spin–orbit coupling or phonons, as the bare bands' conductivity masses, averaged over each edge's carriers at 300 K", "program": "The DFT code and BoltzTraP2 26.3.1"}, "notes": ["A carrier's mass is the harmonic mean over directions.", "The distance to the next band is the least at one k-point, among the states within 0.1 eV of the edge.", "Values are capped at 50 mₑ. A heavier mass is only rough, and the interpolation's noise can make it far too light.", "Coordinates of k are in the reciprocal axes of the conventional cell.", "The remaining notes are on the crystal's structure and ground state.", "In a chromate or an alkali metal's vanadate, the gap in r²SCAN can be too wide, as four were by 15 to 23% in our tests."], "caution": "Some of these results are doubtful; see the notes after them.", "values": {"electron_mass_mₑ": 5.1, "electron_masses_by_direction_mₑ": {"along b": 3.8, "normal to the bc plane": 4.0, "along c": 12}, "electron_density_of_states_mass_mₑ": 7.0, "effective_density_of_conduction_states_at_300_K_per_cm3": 4.6e+20, "conduction_bottom_at": "Γ", "distance_to_the_next_conduction_band_eV": 0.11, "hole_mass_mₑ": 3.1, "hole_masses_by_direction_mₑ": {"along b": 1.3, "at 4° from a": 6.0, "at 4° from the normal to the ab plane": "over 50"}, "hole_density_of_states_mass_mₑ": 4.3, "effective_density_of_valence_states_at_300_K_per_cm3": 2.3e+20, "valence_top_at": "zone-boundary point k = (0, 0, 0.5)", "distance_to_the_next_valence_band_eV": 0.23}, "structure": {"cell": {"a": 8.734, "b": 5.359, "c": 8.422, "beta": 94.9}, "sites": [["Cs", "2a", 0, 0, 0], ["Al", "2c", 0, 0, 0.5], ["Cr", "4i", 0.3684, 0, 0.6848], ["O", "4i", 0.2126, 0, 0.5631], ["O", "4i", 0.3276, 0, 0.8666], ["O", "8j", 0.029, 0.2461, 0.3449]], "relaxed_in": "r²SCAN", "starting_structure": "a guess, made by putting other elements into another crystal's structure, and relaxing or resizing it with learned potentials"}, "ground_state": {"method": "r²SCAN", "program": "dft", "energy_above_hull_meV_per_atom": 0, "magnetic_order": "none"}, "notes_on_the_results": {"notes": ["Holes, whose edge lies at the zone-boundary point k = (0, 0, 0.5): 1.28 mₑ along b, 5.96 at 4° from a and 53 at 4° from the normal to the ab plane, with a harmonic mean of 3.09. Their density-of-states mass, with all bands and valleys, is 4.32 mₑ. At the edge's own wavevector, the next band lies 0.34 eV lower. Among the states within 0.1 eV of the edge, that vertical distance falls to about 0.23 eV."], "on_the_method": {"known_error": "We have no test on bands as narrow as its electrons' and holes', whose masses depend strongly on the functional, and whose real carriers often hop as small polarons."}}, "run_times": {"this_property": ["r²SCAN single point with band energies (12 atoms, 50 k-points, bands at 82 k-points): 9 s on 4 vCPUs (AMD EPYC).", "r²SCAN single point with band energies, 4 runs (12 atoms, 50 k-points): from 5 s (bands at 289 k-points) to 17 s (bands at 320 k-points) on 16 vCPUs, summing to 43 s.", "BoltzTraP2, band interpolation and Boltzmann transport (12 atoms, 7 bands, 591 irreducible k-points): 8 s on 4 vCPUs (AMD EPYC).", "Together these used 13 vCPU-minutes."]}}